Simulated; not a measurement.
{"material": "P6₃/mmc Ti₂AlC(0001) on P-4m2 InGaP₂(112) [zincblende (110)]", "family": "metals on semiconductors and insulators", "design": {"substrate": "InGaP2", "film": "Ti2AlC", "fit": 1}, "method": "One abrupt interface between two stoichiometric slabs in vacuum, at 0 K, with the film strained to the substrate. Indices are on the axes of each space group's standard setting. Each crystal was relaxed beforehand in r²SCAN+rVV10 in VASP. The learned potential PET-MAD ranked its faces and endings, and with D3 chose the arrangement, and but for magnetic metals and some other magnets set the film's thinning and inner displacements and each slab's far face, which DFT holds as they are. r²SCAN+rVV10 in our DFT code (PAW, 480 eV, dipole correction) relaxed up to 6 Å on each side of the interface, and the same atoms of each slab alone, for up to three pairs of endings. The values are those of the pair with the highest work of separation less the cost of its two cuts, which is the potential's less what the bare slabs gain in DFT. Band edges are those of the unstrained bulk crystals in HSE06, plus any spin–orbit shift from r²SCAN in VASP, lined up by the atoms' potentials in each slab's middle, and followed to the interface along any field there.", "check_against_measurements": {"summary": "The barriers were compared with published measurements on 249 pairs, whatever face was measured and with a pair's two barriers related by its measured gap, and were 0.45 eV off for electrons and 0.53 for holes (root mean square), with the largest misses on wide gaps. Their differences between two substrates under one metal beat predicting none, though for electrons only narrowly without the gaps of over 5 eV, but those between two metals on one substrate didn't: they were 0.44 eV off against 0.38, though 70% of those measured at 0.2 eV or more had the right sign. The works were compared with those of 62 pairs, mostly from liquid drops on ceramics or glass and then raised by 28% (the median by which the solid metals' calculated surface energies exceed their liquids' measured surface tensions), and were 0.76 J/m² too high on average, most of all on nitrides, SiC and diamond, and their differences were worse than predicting none (1.04 against 0.54 J/m²). The dipole is unchecked. Where two metals' barriers were calculated to differ by 0.65 eV or more, the measured difference was typically a third of that, so a ranking of metals is the calculation's, and may not hold in real contacts. The 25 electron barriers that were calculated at 0.6 eV or less, with 1.5 eV or more for holes, were 0.5 eV too low on average. About a fifth of the library was added after this comparison: most of its magnets, ordered alloys and semimetals, every crystal of over 24 atoms, and those with Pr, Nd or a noble gas. Eleven electron barriers with those metals, seven of them Cr's, were then 0.77 eV off, or 0.43 without Cr on BN, which was 2.2 eV too low. Three more were stopped unfinished.", "properties": {"electron barrier": {"bar": "missed, with an error in a change of substrate of 0.63 eV, against a bar of 0.40 and 1.31 for predicting no change", "least_change_taken_as_resolved": "0.65 eV"}, "hole barrier": {"bar": "missed, with an error in a change of substrate of 0.80 eV, against a bar of 0.40 and 1.71 for predicting no change", "least_change_taken_as_resolved": "0.8 eV"}}, "failed": {"a barrier's change between two metals on one substrate": "an error of 0.44 eV, against a bar of 0.40 and 0.38 for predicting no change", "work of separation": "an error in a change of 1.04 J/m², against a bar of 0.45 and 0.54 for predicting no change"}}, "known_limit": "Against measurements of liquid metals on crystals with a gap, this method's works of separation did worse than predicting no change. They are those of ideal, clean faces, and can be many times the measured ones, above all on diamond, SiC and nitrides.", "warnings": ["InGaP₂ is a small ordered cell, which stands for a crystal whose mixed atoms are usually disordered. Its gap and band edges may differ from a random one's by a few tenths of an eV.", "Nothing tests how far the two crystals would react in time, or whether this interface could be grown. Other faces, endings or oxygen contents can give very different values."], "caution": "Some of these results are doubtful; see the notes after them.", "substrate": {"formula": "InGaP2", "space_group": "P-4m2", "lattice_lengths_A": [3.985, 3.985, 5.709], "face": "(112)", "cells_in_the_ending": 1, "outer_planes_before_relaxing": "InGaP₂, InGaP₂ at 2.1 Å", "on_the_relaxed_bare_face": "each element's outermost atom lies at a depth of 0.0 Å for P, 0.7 Å for In and 0.8 Å for Ga", "hse06_gap_eV": 1.78, "r2scan_rvv10_gap_without_spin_orbit_coupling_eV": 1.39, "spin_orbit_coupling_included": true, "bare_ionisation_energy_eV": 5.57, "bare_electron_affinity_eV": 3.79}, "film": {"formula": "Ti2AlC", "space_group": "P6_3/mmc", "lattice_lengths_A": [3.052, 3.052, 13.682], "face": "(0001)", "cells_in_the_ending": 1, "outer_planes_before_relaxing": "Ti, C at 1.1 Å, Ti at 2.3 Å", "on_the_relaxed_bare_face": "each element's outermost atom lies at a depth of 0.0 Å for Ti, 1.1 Å for C and 4.5 Å for Al", "note": "The lattice lengths are the unstrained crystal's, and the bare levels the strained film's.", "bare_work_function_eV": 4.81}, "fit": "11 cells of Ti₂AlC(0001) on 2 of InGaP₂(112), with [5-4-10] along [11-1], in 90.4 Å² and 176 atoms; the film is strained by +4.0% and −2.1% in the plane and −0.4% along its normal", "values": {"electron_barrier_eV": 0.65, "hole_barrier_eV": 1.13, "work_of_separation_J_per_m2": 3.29, "shortest_distance_across_A": 2.44, "interface_dipole_eV": 0.37}, "standard_errors": {}, "definitions": {"electron_barrier_eV": "The substrate's conduction edge less the Fermi level.", "hole_barrier_eV": "The Fermi level less the substrate's valence edge.", "work_of_separation_J_per_m2": "The energy to part the interface into two relaxed slabs, with the film still strained.", "shortest_distance_across_A": "The shortest distance between an atom of the substrate and one of the film.", "interface_dipole_eV": "How far joining raises the film's levels against the substrate's, from where a common vacuum level puts them."}, "search": ["the learned potential PET-MAD, with D3's dispersion, relaxed 64 placings of 2 pairs of endings, and has a work of separation of 3.32 J/m² for this one", "InGaP₂ ends, before relaxing and in one cell of its face, in InGaP₂, InGaP₂ at 2.1 Å", "Ti₂AlC ends, before relaxing and in one cell of its face, in Ti, C at 1.1 Å, Ti at 2.3 Å", "InGaP₂'s indices are on its ordered cell's axes, and its (112) is the (110) face of its parent zincblende"], "other_endings": [], "bonding": "shortest distance across 2.44 Å (Ti–P, the film's atom first); contacts within 1.17 times their covalent radii and 0.7 Å of both atoms' shortest: Ti–P 13.3 per nm² at 2.44–2.82 Å, Ti–Ga 5.5 per nm² at 2.50–3.01 Å, Ti–In 6.6 per nm² at 2.70–3.21 Å", "structure": {"cell_A": [[0.0, 8.022, 0.0], [-11.27, 0.0, 0.0], [0.0, 0.0, 48.0]], "symbols": "P In Ga P P In Ga P P In Ga P P In Ga P P In Ga P P In Ga P P In Ga P P In Ga P P In Ga P P In Ga P P In Ga P P In Ga P P In Ga P P In Ga P P In Ga P P In Ga P P In Ga P P In Ga P P In Ga P P In Ga P P In Ga P P In Ga P Al Ti C Ti Al Ti C Ti Al Ti C Ti Al Ti C Ti Al Ti C Ti Al Ti C Ti Al Ti C Ti Al Ti C Ti Al Ti C Ti Al Ti C Ti Al Ti C Ti Al Ti C Ti Al Ti C Ti Al Ti C Ti Al Ti C Ti Al Ti C Ti Al Ti C Ti Al Ti C Ti Al Ti C Ti Al Ti C Ti Al Ti C Ti Al Ti C Ti", "substrate_atoms": 88, "positions_from_the_learned_potential_A": [[-1.46, 1.66, 7.1], [-6.01, 3.82, 7.77], [-6.04, 7.75, 7.83], [-1.68, 5.89, 7.26], [-4.23, 7.71, 9.32], [-2.82, 1.78, 9.28], [-2.83, 5.79, 9.35], [-4.22, 3.87, 9.5], [-1.42, 5.73, 11.3], [-5.65, 7.84, 11.43], [-5.65, 3.8, 11.42], [-1.45, 1.89, 11.45], [-4.23, 3.74, 13.32], [-2.82, 5.83, 13.4], [-2.82, 1.82, 13.4], [-4.23, 7.92, 13.49], [-1.41, 1.76, 15.32], [-5.64, 3.85, 15.41], [-5.64, 7.86, 15.41], [-1.41, 5.95, 15.49], [-4.23, 7.8, 17.33], [-2.82, 1.87, 17.41], [-2.82, 5.89, 17.41], [-4.23, 3.97, 17.5], [-1.41, 5.83, 19.33], [-5.64, 7.92, 19.42], [-5.64, 3.91, 19.42], [-1.41, 1.99, 19.5], [-4.23, 3.85, 21.34], [-2.82, 5.94, 21.42], [-2.82, 1.93, 21.42], [-4.23, 0.01, 21.51], [-1.46, 1.85, 23.35], [-5.66, 3.93, 23.4], [-5.66, 7.94, 23.39], [-1.36, 6.07, 23.52], [-4.27, 7.84, 25.32], [-2.79, 1.88, 25.51], [-2.74, 5.99, 25.41], [-4.08, 4.06, 25.36], [-1.88, 5.88, 27.65], [-5.57, 7.31, 27.38], [-4.88, 4.21, 27.5], [-1.39, 1.85, 27.65], [-7.09, 1.66, 7.1], [-0.38, 3.82, 7.77], [-0.4, 7.75, 7.83], [-7.32, 5.89, 7.26], [-9.87, 7.71, 9.32], [-8.45, 1.78, 9.28], [-8.46, 5.79, 9.35], [-9.86, 3.87, 9.5], [-7.05, 5.73, 11.3], [-0.02, 7.84, 11.43], [-0.02, 3.8, 11.42], [-7.09, 1.89, 11.45], [-9.86, 3.74, 13.32], [-8.45, 5.83, 13.4], [-8.45, 1.82, 13.4], [-9.86, 7.92, 13.49], [-7.04, 1.76, 15.32], [-0.0, 3.85, 15.41], [-0.0, 7.86, 15.41], [-7.04, 5.95, 15.49], [-9.86, 7.8, 17.33], [-8.45, 1.87, 17.41], [-8.45, 5.89, 17.41], [-9.86, 3.97, 17.5], [-7.04, 5.83, 19.33], [-0.0, 7.92, 19.42], [-0.0, 3.91, 19.42], [-7.04, 1.99, 19.5], [-9.86, 3.85, 21.34], [-8.45, 5.94, 21.42], [-8.45, 1.93, 21.42], [-9.86, 0.01, 21.51], [-7.05, 1.83, 23.39], [-0.06, 3.92, 23.37], [-0.02, 8.01, 23.35], [-7.06, 6.03, 23.59], [-9.88, 7.98, 25.22], [-8.32, 2.0, 25.58], [-8.6, 6.01, 25.42], [-9.87, 4.02, 25.39], [-8.23, 6.25, 27.77], [-11.09, 7.72, 27.35], [-10.86, 3.77, 27.47], [-7.13, 2.88, 27.73], [-8.38, 5.89, 40.9], [-9.75, 7.07, 38.67], [-8.04, 7.55, 37.52], [-8.38, 5.85, 36.38], [-9.74, 7.04, 34.14], [-8.38, 5.82, 31.9], [-8.02, 7.55, 30.8], [-9.67, 7.06, 29.66], [-10.43, 3.7, 40.9], [-0.53, 4.89, 38.67], [-10.09, 5.37, 37.52], [-10.43, 3.66, 36.38], [-0.52, 4.86, 34.14], [-10.42, 3.65, 31.85], [-10.07, 5.36, 30.72], [-0.55, 4.94, 29.63], [-9.41, 0.79, 40.9], [-10.77, 1.97, 38.67], [-9.06, 2.45, 37.52], [-9.41, 0.74, 36.38], [-10.77, 1.94, 34.14], [-9.41, 0.76, 31.86], [-9.06, 2.44, 30.66], [-10.82, 1.97, 29.57], [-2.24, 4.43, 40.9], [-3.6, 5.62, 38.67], [-1.89, 6.1, 37.52], [-2.24, 4.39, 36.38], [-3.59, 5.59, 34.14], [-2.23, 4.39, 31.89], [-1.9, 6.11, 30.79], [-3.61, 5.62, 29.58], [-1.21, 1.52, 40.9], [-2.58, 2.7, 38.67], [-0.87, 3.18, 37.52], [-1.21, 1.47, 36.38], [-2.57, 2.67, 34.14], [-1.2, 1.48, 31.88], [-0.88, 3.19, 30.71], [-2.62, 2.71, 29.62], [-0.19, 6.62, 40.9], [-1.55, 7.8, 38.67], [-11.11, 0.26, 37.52], [-0.19, 6.58, 36.38], [-1.54, 7.77, 34.14], [-0.17, 6.59, 31.88], [-11.13, 0.27, 30.74], [-1.56, 7.8, 29.56], [-5.31, 5.16, 40.9], [-6.68, 6.34, 38.67], [-4.97, 6.83, 37.52], [-5.31, 5.12, 36.38], [-6.67, 6.31, 34.14], [-5.3, 5.11, 31.92], [-4.95, 6.82, 30.81], [-6.66, 6.33, 29.67], [-4.29, 2.25, 40.9], [-5.65, 3.43, 38.67], [-3.94, 3.91, 37.52], [-4.28, 2.2, 36.38], [-5.64, 3.4, 34.14], [-4.28, 2.2, 31.91], [-3.95, 3.93, 30.79], [-5.67, 3.39, 29.71], [-3.26, 7.35, 40.9], [-4.63, 0.51, 38.67], [-2.92, 0.99, 37.52], [-3.26, 7.31, 36.38], [-4.62, 0.48, 34.14], [-3.24, 7.31, 31.9], [-2.9, 1.0, 30.74], [-4.63, 0.5, 29.73], [-7.36, 2.97, 40.9], [-8.72, 4.16, 38.67], [-7.02, 4.64, 37.52], [-7.36, 2.93, 36.38], [-8.72, 4.13, 34.14], [-7.39, 2.91, 31.89], [-7.03, 4.62, 30.75], [-8.69, 4.16, 29.48], [-6.34, 0.06, 40.9], [-7.7, 1.24, 38.67], [-5.99, 1.72, 37.52], [-6.33, 0.01, 36.38], [-7.69, 1.21, 34.14], [-6.34, 0.0, 31.93], [-6.01, 1.69, 30.78], [-7.65, 1.22, 29.57]], "relaxed_positions_A": [[-1.46, 1.66, 7.1], [-6.01, 3.82, 7.77], [-6.04, 7.75, 7.83], [-1.68, 5.89, 7.26], [-4.23, 7.71, 9.32], [-2.82, 1.78, 9.28], [-2.83, 5.79, 9.35], [-4.22, 3.87, 9.5], [-1.42, 5.73, 11.3], [-5.65, 7.84, 11.43], [-5.65, 3.8, 11.42], [-1.45, 1.89, 11.45], [-4.23, 3.74, 13.32], [-2.82, 5.83, 13.4], [-2.82, 1.82, 13.4], [-4.23, 7.92, 13.49], [-1.41, 1.76, 15.32], [-5.64, 3.85, 15.41], [-5.64, 7.86, 15.41], [-1.41, 5.95, 15.49], [-4.23, 7.8, 17.33], [-2.82, 1.87, 17.41], [-2.82, 5.89, 17.41], [-4.23, 3.97, 17.5], [-1.41, 5.83, 19.33], [-5.64, 7.92, 19.42], [-5.64, 3.91, 19.42], [-1.41, 1.99, 19.5], [-4.23, 3.85, 21.34], [-2.82, 5.94, 21.42], [-2.82, 1.93, 21.42], [-4.23, 0.01, 21.51], [-1.46, 1.82, 23.35], [-5.66, 3.92, 23.42], [-5.65, 7.92, 23.41], [-1.34, 6.06, 23.49], [-4.26, 7.76, 25.33], [-2.76, 1.79, 25.53], [-2.71, 5.93, 25.4], [-4.02, 3.98, 25.34], [-1.92, 5.8, 27.69], [-5.46, 7.11, 27.42], [-4.74, 4.11, 27.51], [-1.4, 1.81, 27.69], [-7.09, 1.66, 7.1], [-0.38, 3.82, 7.77], [-0.4, 7.75, 7.83], [-7.32, 5.89, 7.26], [-9.87, 7.71, 9.32], [-8.45, 1.78, 9.28], [-8.46, 5.79, 9.35], [-9.86, 3.87, 9.5], [-7.05, 5.73, 11.3], [-0.02, 7.84, 11.43], [-0.02, 3.8, 11.42], [-7.09, 1.89, 11.45], [-9.86, 3.74, 13.32], [-8.45, 5.83, 13.4], [-8.45, 1.82, 13.4], [-9.86, 7.92, 13.49], [-7.04, 1.76, 15.32], [0.0, 3.85, 15.41], [0.0, 7.86, 15.41], [-7.04, 5.95, 15.49], [-9.86, 7.8, 17.33], [-8.45, 1.87, 17.41], [-8.45, 5.89, 17.41], [-9.86, 3.97, 17.5], [-7.04, 5.83, 19.33], [0.0, 7.92, 19.42], [0.0, 3.91, 19.42], [-7.04, 1.99, 19.5], [-9.86, 3.85, 21.34], [-8.45, 5.94, 21.42], [-8.45, 1.93, 21.42], [-9.86, 0.01, 21.51], [-7.05, 1.82, 23.39], [-0.06, 3.9, 23.37], [-0.0, 8.0, 23.36], [-7.07, 6.01, 23.59], [-9.87, 8.01, 25.22], [-8.32, 2.04, 25.62], [-8.61, 6.03, 25.45], [-9.89, 4.03, 25.41], [-8.22, 6.19, 27.81], [-11.01, 7.75, 27.39], [-10.89, 3.83, 27.49], [-7.18, 2.89, 27.78], [-8.4, 5.91, 40.94], [-9.77, 7.09, 38.71], [-8.06, 7.57, 37.56], [-8.4, 5.86, 36.42], [-9.76, 7.06, 34.18], [-8.41, 5.86, 31.94], [-8.05, 7.59, 30.83], [-9.69, 7.1, 29.7], [-10.45, 3.72, 40.94], [-0.54, 4.9, 38.71], [-10.11, 5.38, 37.56], [-10.45, 3.68, 36.42], [-0.54, 4.87, 34.18], [-10.44, 3.69, 31.88], [-10.1, 5.41, 30.76], [-0.55, 5.0, 29.65], [-9.43, 0.8, 40.94], [-10.79, 1.98, 38.71], [-9.08, 2.46, 37.56], [-9.42, 0.76, 36.42], [-10.78, 1.95, 34.18], [-9.43, 0.8, 31.9], [-9.09, 2.49, 30.7], [-10.82, 1.99, 29.6], [-2.25, 4.45, 40.94], [-3.62, 5.63, 38.71], [-1.91, 6.11, 37.56], [-2.25, 4.4, 36.42], [-3.61, 5.6, 34.18], [-2.26, 4.44, 31.91], [-1.92, 6.16, 30.8], [-3.63, 5.67, 29.63], [-1.23, 1.53, 40.94], [-2.59, 2.71, 38.71], [-0.88, 3.19, 37.56], [-1.23, 1.49, 36.42], [-2.58, 2.68, 34.18], [-1.23, 1.53, 31.9], [-0.9, 3.23, 30.72], [-2.65, 2.76, 29.63], [-0.2, 6.63, 40.94], [-1.57, 7.82, 38.71], [-11.13, 0.28, 37.56], [-0.2, 6.59, 36.42], [-1.56, 7.79, 34.18], [-0.21, 6.64, 31.92], [-11.15, 0.31, 30.77], [-1.57, 7.84, 29.59], [-5.33, 5.18, 40.94], [-6.69, 6.36, 38.71], [-4.98, 6.84, 37.56], [-5.33, 5.13, 36.42], [-6.68, 6.33, 34.18], [-5.33, 5.17, 31.94], [-4.97, 6.89, 30.82], [-6.7, 6.4, 29.71], [-4.3, 2.26, 40.94], [-5.67, 3.44, 38.71], [-3.96, 3.92, 37.56], [-4.3, 2.22, 36.42], [-5.66, 3.41, 34.18], [-4.3, 2.26, 31.94], [-3.97, 3.98, 30.82], [-5.69, 3.44, 29.72], [-3.28, 7.36, 40.94], [-4.64, 0.52, 38.71], [-2.93, 1.01, 37.56], [-3.28, 7.32, 36.42], [-4.63, 0.49, 34.18], [-3.26, 7.37, 31.92], [-2.93, 1.05, 30.75], [-4.67, 0.57, 29.71], [-7.38, 2.99, 40.94], [-8.74, 4.17, 38.71], [-7.03, 4.65, 37.56], [-7.37, 2.95, 36.42], [-8.73, 4.14, 34.18], [-7.42, 2.97, 31.92], [-7.04, 4.67, 30.77], [-8.71, 4.2, 29.53], [-6.35, 0.07, 40.94], [-7.72, 1.25, 38.71], [-6.01, 1.73, 37.56], [-6.35, 0.03, 36.42], [-7.71, 1.22, 34.18], [-6.36, 0.06, 31.95], [-6.04, 1.75, 30.8], [-7.72, 1.27, 29.62]], "largest_force_eV_per_A": 0.057}, "notes_on_the_results": {"warnings": ["The joined cell has rearranged, moving an atom of P in InGaP₂ by 1.3 Å, and another search could end elsewhere."]}, "run_times": ["structure search with the learned potential PET-MAD and D3 (176 atoms): 462 s on 16 vCPUs (AMD EPYC).", "r²SCAN+rVV10 potentials and edges of a bulk crystal in our DFT code (4 atoms): 5 s on 16 vCPUs (AMD EPYC).", "HSE06 band edges of a bulk crystal in our DFT code (4 atoms): 8 s on 16 vCPUs (AMD EPYC).", "r²SCAN+rVV10 relaxation of a slab in our DFT code, 3 runs (88 to 176 atoms): 82 to 420 s each on 16 vCPUs (Intel Xeon).", "r²SCAN+rVV10 single point of a slab in our DFT code (176 atoms): 373 s on 60 vCPUs (Intel Xeon).", "r²SCAN+rVV10 single point of a slab in our DFT code, 2 runs (88 atoms): 154 to 170 s each on 16 vCPUs (Intel Xeon)."]}